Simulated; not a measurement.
{"formula": "Ac3O4At", "space_group": "P4/mmm", "property": "Bader charges", "method": {"name": "r²SCAN, with Bader's analysis of the density", "program": "our DFT code", "known_error": "In our tests on over 100 crystals, our DFT code's and VASP's mean charges of an element differed by 0.01 e in the median, and by about 0.3 e at most, in perchlorates, where our DFT code's match a calculation with all the electrons."}, "notes": ["Sites are numbered by element in the order of the structure's list, and are given only where an element's atoms differ by 0.05 e or more.", "A Bader charge is not an oxidation state: in a salt it's usually smaller, and in an alloy it also counts how the atoms share the space.", "Our own script averages the atoms' charges, and gives any maximum of the density on a bond between two like atoms of a non-metal or metalloid to those atoms.", "The values leave out spin–orbit coupling.", "The remaining notes are on the crystal's structure and ground state.", "Nearly all the compounds of At from which the hull is built are copies of like elements' compounds, so a missing competing phase is likelier than usual.", "Spin–orbit coupling, left out unless a result names it, is strong in At. In our r²SCAN tests it raised four astatides' formation energies by 0.2 eV per At atom, lowered KAtF₄'s by as much, and narrowed the astatides' gaps by up to 0.9 eV.", "The gap in r²SCAN is typically 20 to 30% too narrow, by our tests.", "With spin–orbit coupling a gap in r²SCAN is usually too narrow, so it needn't be nearer the real one than the gap without."], "structure": {"cell": {"a": 4.289, "c": 10.311}, "sites": [["Ac", "1a", 0, 0, 0], ["Ac", "2h", 0.5, 0.5, 0.2523], ["O", "4i", 0, 0.5, 0.1491], ["At", "1b", 0, 0, 0.5]], "relaxed_in": "r²SCAN", "starting_structure": "a guess, made by putting other elements into another crystal's structure, with its cell estimated from like compounds, by learned potentials and a fit to DFT's volumes"}, "values": {"mean_charges_e": {"Ac": 2.19, "O": -1.45, "At": -0.77}, "charges_of_unlike_sites_e": {"Ac1": 2.28, "Ac2": 2.14}, "mean_basin_volumes_Å3": {"Ac": 24.3, "O": 16.1, "At": 52.6}}, "ground_state": {"method": "r²SCAN", "program": "our DFT code", "energy_above_hull_meV_per_atom": 0, "magnetic_order": "none"}, "run_times": {"this_property": ["Our DFT code, r²SCAN single point with Bader charges (8 atoms, 196 k-points): 15 s on 4 vCPUs (Intel Xeon)."]}}